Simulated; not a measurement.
{"formula": "MnTa4Se8", "space_group": "P6_3/mmc", "property": "orbital make-up of the electronic states", "method": {"name": "r²SCAN, with Löwdin's projections of the states", "program": "our DFT code", "known_error": "In our tests on 61 crystals, our DFT code and VASP agreed within 0.05 eV on a centre and 1 point on a share nine times in ten, but another choice of orbitals often changes a share by 10 to 60% of itself, and typically moves a centre by 0.1 eV, or by 0.3 for an early metal's d and 0.7 for a metal's p."}, "notes": ["Our DFT code projects the states on free atoms' orbitals, made orthogonal by Löwdin's method, and our own script averages over energy, so counts and shares are approximate.", "A shell's centre is the mean energy of the middle 80% of its filled states, over all its element's atoms, and its marks are the means around their 10% and 90% points. Its count includes its share of the bonds, so a formally empty shell has one too.", "Energies are from the Fermi level, and states are counted down to −12 eV, or −17 for Ta 5d and Se 4p. A shell may have gaps between its marks, so its centre is a mean and needn't be a level. Weight in a distant band can pull a mark far out, and the centre too.", "Densities of states are of both spins, and are converged to about 5%, except beside narrow peaks and in dips. Those at the Fermi level are averaged over about 0.1 eV, so beside a steep edge they take in its tail.", "The rest of the states lies in shells that aren't named, such as most elements' outer s, or in no orbital, as between the atoms. Most metals' empty p shells aren't projected on, so their neighbours' counts and shares take in part of that weight.", "These states are calculated without spin–orbit coupling, which would split Se 4p and Ta 5d.", "The remaining notes are on the crystal's structure and ground state.", "Without a U, r²SCAN can turn an insulating sulfide or selenide with moments into a metal, as r²SCAN did GaV₄S₈ in our tests, though most such metals had no gap in HSE06 either.", "r²SCAN can give a metal moments that are too large, or that the real one lacks, and can choose the wrong order."], "caution": "The crystal's structure or ground state is in some doubt; see the notes after the results.", "values": {"filled_shells": {"Mn 3d": {"electrons_per_atom": 5.4, "centre_eV": -3.57, "lower_mark_eV": -5.1, "upper_mark_eV": -1.6}, "Ta 5d": {"electrons_per_atom": 4.0, "centre_eV": -2.92, "lower_mark_eV": null, "upper_mark_eV": -0.4}, "Se 4p": {"electrons_per_atom": 4.4, "centre_eV": -3.68, "lower_mark_eV": -5.8, "upper_mark_eV": -1.7}}, "states_at_the_fermi_level_per_eV_per_atom": 0.24, "mean_states_per_eV_per_atom_in_ranges_from_the_fermi_level": {"−1.5 to 0 eV": 0.4, "−0.3 to 0 eV": 0.28, "0 to 0.3 eV": 0.29, "0 to 1.5 eV": 0.16}, "shares_at_the_fermi_level_percent": {"Ta 5d": 69, "Se 4p": 20, "Mn 3d": 4, "the rest": 7}, "states_at_the_fermi_level_per_eV_per_atom_of_its_element": {"Mn 3d": 0.12, "Ta 5d": 0.54, "Se 4p": 0.078}}, "structure": {"cell": {"a": 6.962, "c": 13.177}, "sites": [["Mn", "2a", 0, 0, 0], ["Ta", "2b", 0, 0, 0.25], ["Ta", "6h", 0.4882, 0.9764, 0.25], ["Se", "4f", "1/3", "2/3", 0.117], ["Se", "12k", 0.1698, 0.3396, 0.6266]], "relaxed_in": "r²SCAN", "starting_structure": "a guess, made by putting other elements into another crystal's structure, and relaxing or resizing it with learned potentials"}, "ground_state": {"method": "r²SCAN", "program": "our DFT code", "energy_above_hull_meV_per_atom": 0, "magnetic_order": "antiferromagnetic", "kind_of_order_is_decided_in_this_method": false}, "notes_on_the_results": {"notes": ["Part of Ta 5d lies far down, among the s bands, which pull its lower mark down to −8.7 eV, so that isn't given as a value.", "Within 1.5 eV of the Fermi level the density of states, per eV and atom and averaged over about 0.1 eV, is highest (0.93) at −0.60 eV. It stays above half of that from −0.83 to −0.38 eV. Unaveraged, it is under 0.002, as in a gap or a very light band, from about +0.82 to +1.07 eV.", "The remaining notes are on the crystal's structure and ground state.", "The magnetic order is undecided, since the lowest states are too close to rank with confidence."]}, "run_times": {"this_property": ["Our DFT code, r²SCAN single point with density of states (52 atoms, 45 k-points, 300-point k-mesh for the density of states, spin-polarised): 14 min on 16 vCPUs (Intel Xeon)."]}}